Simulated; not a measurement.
{"series": "Adsorption of the compounds MMe3 on bare α-quartz SiO₂(0001), closed by siloxane bridges", "what_changes": "the central atom M", "about": "These values are gathered from the members' own records, and the series may have further members that aren't given here. A pair of members is compared in the methods that have both. The methods disagree on it if two put it in opposite orders, each by more than any stated margin, and it's otherwise too close to tell if one is within that margin. Signs are counted likewise. A percentage is null where the mean size is within the margin. Agreement between methods doesn't show that they're right.", "quantities": [{"quantity": "adsorption energy, in eV", "methods_and_checks": ["Plane-wave PAW DFT, with one adsorbate in a periodic slab's cell. A learned potential proposed the poses, r²SCAN+rVV10 relaxed the best, and the other functionals took its lowest structure, which they relaxed again on metals and left as it was elsewhere, so another form may be lower in them. Each value is for the lowest structure found in which the adsorbate stays whole, counted from the clean slab and the free adsorbate, and is negative for binding. A member that reacted in every start, or in effect in its lowest structure, is missing. Reactions weren't searched for and no barrier was calculated, so a member with no remark on a lower product may be only metastable too. Members can also differ in their cell, as each one's coverage shows, and unlike surfaces in their slab's thickness and in how fully they're ended."], "members": [{"member": "AlMe3", "note": "0.7 per nm²; Al partly bonded to the surface's O at 2.34 Å; counted from the monomer, though its vapour can be largely dimers; its class is unchecked against measurements", "r²SCAN+rVV10": -0.57, "rev-vdW-DF2": -0.46, "RPBE-D3": -0.45, "HSE06-D3": -0.62, "ωB97M-V": -0.61}, {"member": "GaMe3", "note": "0.7 per nm²; no bond to the surface; its class is unchecked against measurements", "r²SCAN+rVV10": -0.49, "rev-vdW-DF2": -0.41, "RPBE-D3": -0.44, "HSE06-D3": -0.56, "ωB97M-V": -0.53}, {"member": "InMe3", "note": "0.7 per nm²; In partly bonded to the surface's O at 2.76 Å; its class is unchecked against measurements", "r²SCAN+rVV10": -0.55, "rev-vdW-DF2": -0.44, "RPBE-D3": -0.49, "HSE06-D3": -0.63, "ωB97M-V": -0.58}], "agreement": {"margin": 0.05, "all methods": {"on_each_member's_sign": {"agree": 3, "disagree": 0}, "on_each_pair's_order": {"agree": 0, "disagree": 0, "too_close_to_tell": 3}}, "rev-vdW-DF2 against r²SCAN+rVV10": {"on_each_member's_sign": {"agree": 3, "disagree": 0}, "on_each_pair's_order": {"agree": 0, "disagree": 0, "too_close_to_tell": 3}, "mean_difference": 0.1, "mean_absolute_difference_as_percent_of_the_mean_size": 18.6, "mean_absolute_difference_in_changes_between_members_as_percent_of_their_mean_size": 37.5}, "RPBE-D3 against r²SCAN+rVV10": {"on_each_member's_sign": {"agree": 3, "disagree": 0}, "on_each_pair's_order": {"agree": 0, "disagree": 0, "too_close_to_tell": 3}, "mean_difference": 0.0767, "mean_absolute_difference_as_percent_of_the_mean_size": 14.3, "mean_absolute_difference_in_changes_between_members_as_percent_of_their_mean_size": 87.5}, "HSE06-D3 against r²SCAN+rVV10": {"on_each_member's_sign": {"agree": 3, "disagree": 0}, "on_each_pair's_order": {"agree": 2, "disagree": 0, "too_close_to_tell": 1}, "mean_difference": -0.0667, "mean_absolute_difference_as_percent_of_the_mean_size": 12.4, "mean_absolute_difference_in_changes_between_members_as_percent_of_their_mean_size": 37.5}, "ωB97M-V against r²SCAN+rVV10": {"on_each_member's_sign": {"agree": 3, "disagree": 0}, "on_each_pair's_order": {"agree": 1, "disagree": 0, "too_close_to_tell": 2}, "mean_difference": -0.0367, "mean_absolute_difference_as_percent_of_the_mean_size": 6.8, "mean_absolute_difference_in_changes_between_members_as_percent_of_their_mean_size": 12.5}}}]}